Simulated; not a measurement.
{"material": "Al0.67Sc0.33N with compensating vacancies on 4.17% of the cation sites and compensating vacancies on 4.17% of the N sites, stress-free", "wanted": "its permittivity, stiffness and piezoelectric constants", "series": ["Wurtzites with 2 anion vacancies and 2 cation vacancies, in a cell of 48 formula units, stress-free: the host changes", "Al0.67Sc0.33N with n anion vacancies and n cation vacancies, in a cell of 48 formula units, stress-free: the number n changes"], "method": "Plane-wave PAW DFT, at 0 K, in a neutral periodic cell of 48 formula units, Al30Sc16N46, with a smooth cutoff centred at 570 eV (510 in HSE06). Structures were searched with the learned potential PET-MAD, and relaxed on the forces of r²SCAN+rVV10. The cations are in one fixed quasi-random arrangement. Vacancies and guest anions are on the lowest sites that a search of the stress-free phase found. The cell's a and c are relaxed, and it keeps its hexagonal shape.", "phases": {"wurtzite": {"not_found": "It had 2 of its 24 columns turn over. It ended with a mean buckling of 0.28 Å, 3 columns flat, and its atoms 0.16 Å rms sideways from their sites."}}, "run_times": ["one phase's search with PET-MAD, and its r²SCAN+rVV10 relaxations, 2 runs (92 atoms): 902 to 3,371 s each on 8 vCPUs (AMD EPYC).", "r²SCAN+rVV10 relaxations and responses to fields and strains, for 1 phase, in the DFT code (92 atoms): 949 s on 16 vCPUs (AMD EPYC).", "the phases relaxed again in r²SCAN, in the DFT code, with steps from PET-MAD (92 atoms): 42 s on 8 vCPUs (AMD EPYC).", "the phases relaxed again in PBEsol, in the DFT code, with steps from PET-MAD (92 atoms): 80 s on 8 vCPUs (AMD EPYC).", "the phases relaxed again in LDA, in the DFT code, with steps from PET-MAD (92 atoms): 73 s on 8 vCPUs (AMD EPYC).", "HSE06 relaxations and responses to fields and strains, for 1 phase, in the DFT code (92 atoms): 144 s on one H100."]}